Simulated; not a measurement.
{"series": "Adsorption of H2 on wurtzite ZnO(10-10)", "what_changes": "how the surface is ended", "about": "These values are gathered from the members' own records, and the series may have further members that aren't given here. A pair of members is compared in the methods that have both. The methods disagree on it if two put it in opposite orders, each by more than any stated margin, and it's otherwise too close to tell if one is within that margin. Signs are counted likewise. A percentage is null where the mean size is within the margin. Agreement between methods doesn't show that they're right.", "quantities": [{"quantity": "adsorption energy, in eV", "methods_and_checks": ["Plane-wave PAW DFT, with one adsorbate in a periodic slab's cell. A learned potential proposed the poses, r²SCAN+rVV10 relaxed the best, and the other functionals took its lowest structure, which they relaxed again on metals and left as it was elsewhere, so another form may be lower in them. Each value is for the lowest structure found in which the adsorbate stays whole, counted from the clean slab and the free adsorbate, and is negative for binding. A member that reacted in every start, or in effect in its lowest structure, is missing. Reactions weren't searched for and no barrier was calculated, so a member with no remark on a lower product may be only metastable too. Members can also differ in their cell, as each one's coverage shows, and unlike surfaces in their slab's thickness and in how fully they're ended."], "members": [{"member": "bare wurtzite ZnO(10-10)", "note": "0.7 per nm²; H partly bonded to the surface's Zn at 2.16 Å", "r²SCAN+rVV10": -0.21, "rev-vdW-DF2": -0.15, "RPBE-D3": -0.19, "HSE06-D3": -0.2, "ωB97M-V": -0.2}, {"member": "fluorinated wurtzite ZnO(10-10), with 11.9 F per nm²", "note": "0.7 per nm²; no bond to the surface; counted from a metastable form of the clean slab; its class is unchecked against measurements", "r²SCAN+rVV10": -0.09, "rev-vdW-DF2": -0.07, "RPBE-D3": -0.1, "HSE06-D3": -0.1, "ωB97M-V": -0.1}, {"member": "hydroxylated wurtzite ZnO(10-10), with 3.0 terminal OH, 3.0 bridging OH and 3.0 H₂O per nm²", "note": "0.7 per nm²; no bond to the surface; its class is unchecked against measurements", "r²SCAN+rVV10": -0.09, "rev-vdW-DF2": -0.07, "RPBE-D3": -0.12, "HSE06-D3": -0.1, "ωB97M-V": -0.1}], "agreement": {"margin": 0.05, "all methods": {"on_each_member's_sign": {"agree": 3, "disagree": 0}, "on_each_pair's_order": {"agree": 2, "disagree": 0, "too_close_to_tell": 1}}, "rev-vdW-DF2 against r²SCAN+rVV10": {"on_each_member's_sign": {"agree": 3, "disagree": 0}, "on_each_pair's_order": {"agree": 2, "disagree": 0, "too_close_to_tell": 1}, "mean_difference": 0.0333, "mean_absolute_difference_as_percent_of_the_mean_size": 25.6, "mean_absolute_difference_in_changes_between_members_as_percent_of_their_mean_size": 33.3}, "RPBE-D3 against r²SCAN+rVV10": {"on_each_member's_sign": {"agree": 3, "disagree": 0}, "on_each_pair's_order": {"agree": 2, "disagree": 0, "too_close_to_tell": 1}, "mean_difference": -0.00667, "mean_absolute_difference_as_percent_of_the_mean_size": 15.4, "mean_absolute_difference_in_changes_between_members_as_percent_of_their_mean_size": 41.7}, "HSE06-D3 against r²SCAN+rVV10": {"on_each_member's_sign": {"agree": 3, "disagree": 0}, "on_each_pair's_order": {"agree": 2, "disagree": 0, "too_close_to_tell": 1}, "mean_difference": -0.00333, "mean_absolute_difference_as_percent_of_the_mean_size": 7.7, "mean_absolute_difference_in_changes_between_members_as_percent_of_their_mean_size": 16.7}, "ωB97M-V against r²SCAN+rVV10": {"on_each_member's_sign": {"agree": 3, "disagree": 0}, "on_each_pair's_order": {"agree": 2, "disagree": 0, "too_close_to_tell": 1}, "mean_difference": -0.00333, "mean_absolute_difference_as_percent_of_the_mean_size": 7.7, "mean_absolute_difference_in_changes_between_members_as_percent_of_their_mean_size": 16.7}}}]}